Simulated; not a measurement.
{"property": "cleavage with guests", "host": "AlN", "host_structure": "wurtzite", "plane": "(1 0 -1 0)", "guest": "Li between sites", "coverage": "1.62 per nm², which is 1 in 4 of the plane's own cells", "series": ["The cleavage of wurtzite AlN on (1 0 -1 0), with guests between sites, 1 in 4 cells", "The cleavage of wurtzite AlN on (1 0 -1 0), with Li between sites"], "definition": "The guests lie in an ordered sheet at the cut. The work of separation is the energy to part the crystal at a cut, per unit area, and so is the sum of the two new faces' energies. The rigid one moves the two sides apart with no atom relaxed, and the traction is its slope with the opening. The relaxed work's change for each guest is the guest's energy on the new face less that in the crystal, which is the segregation energy in Rice and Wang's theory of embrittlement. A negative one weakens the crystal. The number of guests is fixed, as in a fast fracture, and every cell is neutral. The relaxed work takes them from their lowest form in the crystal to their lowest on a face, and the rigid one parts the crystal as it has relaxed around them. The rigid values are those of one cut. The cut one layer further along, or one that leaves the guests on the other half, can be weaker. Other defects of the same atoms in the crystal, such as a guest on a host atom's site, with that atom pushed out, weren't searched, and may be lower. The z axis is the plane's normal, so a slab's upper face is (1 0 -1 0).", "method": "r²SCAN in VASP 6.6.1 (a patched build), on 64 sites that are 10.8 Å thick, in a cell of 7.96 × 7.96 Å at 77°, with about 12.5 Å of vacuum once they're apart. The learned potential PET-MAD ranked the plane's cuts, of which r²SCAN's lowest was taken, and searched the clean faces for a reconstruction in this cell. It then relaxed the guest from a grid over the faces and from just under them, and from the crystal's empty spheres and bonds near the cut, in 235 relaxations. r²SCAN relaxed the lowest forms, and every value and structure here is DFT's. In the crystal the plane's lattice and the cell's lean were held, and its height relaxed on the coarser mesh, so the traction at no opening isn't quite zero. Moments were tried with the guest in the crystal and on a face. Proposed forms in which a layer peels off were left out, since in a metastable crystal they begin another phase. So were clean faces on which the search's heat or hard shakes had put an atom on another element's site, or sunk one metal below another, which takes diffusion. The slab's middle, with 16 of its atoms, was held as in the crystal. The rest was relaxed on 8 k-points, and the energy is on 25 k-points, with Gaussian smearing of 0.1 eV and, where its faces differ, a dipole correction. A relaxation had that only if the slab has a gap and its two vacuum levels differ by over 1 eV. The closed cell has the same points in the plane, and its cut was opened by lengthening its third vector, with fewer points along that as it opens. All values are from plane waves to 600 eV and the PAW datasets Al, N_GW_new and Li_sv_GW. Stresses were corrected for the basis's Pulay stress. Moments, parallel on each face, were tried on the atoms that lose bonds, in the rigid cut and in any low slab with a gap under 0.6 eV. A magnetic state is given if it's over 4 meV lower, so where moments are just setting in, a traction can be too high by a few per cent of the peak. PBEsol and r²SCAN+rVV10 repeated the key energies, and the traction at r²SCAN's peak, as single points on its structures, strained to their own lattices, but for r²SCAN+rVV10, which is on r²SCAN's. HSE06 repeated the relaxed work on the unstrained structures and 4 k-points, with r²SCAN's change to the finer mesh added. The other functionals had the starting moments of r²SCAN's magnetic states, and tried no others. Bader's charges are from critic2. Neighbours are listed out to 2.30 Å, or to 1.22 times the nearest one's distance if that is more, and gaps are those on the k-mesh. There is no spin–orbit coupling, zero-point motion or temperature.", "known_errors": "Values of this sort haven't been checked against measurements. In a few tests, a finer k-mesh, a thicker slab or single points in a second code, our DFT code, moved a guest's change in the relaxed work by about 0.01 eV, or under 1% of its cell's work. A harder search of 9 random cases moved none by over 0.01 eV. Those forms are included, but a face, or a guest on a site, may have a lower one too. The changes in the rigid work and the traction depend far more on the guest's form, and on how it lies to the cut: with N in AlN, two equally low forms give the first as 0.0 and −1.0 eV. ", "doubts": ["Some of these results are doubtful; see the notes after them."], "change_in_the_relaxed_work_eV_per_guest": {"r2SCAN": -4.82, "PBEsol": -4.13, "r2SCAN+rVV10": -4.83, "HSE06": -4.68}, "agreement_on_that_change": "The methods agree on the sign. They span 0.7 eV, or 15% of their mean size.", "change_in_the_relaxed_work_percent": {"r2SCAN": -25.8, "PBEsol": -22.7, "r2SCAN+rVV10": -23.9, "HSE06": -26.0}, "change_in_the_rigid_work_eV_per_guest": {"r2SCAN": -4.02, "PBEsol": -3.32, "r2SCAN+rVV10": -3.98}, "change_in_the_peak_traction_percent": {"r2SCAN": -13.2, "PBEsol": -12.3, "r2SCAN+rVV10": -12.8}, "agreement_on_the_traction's_change": "The methods agree on the sign. They span 0.9 percentage points, or 7% of their mean size.", "relaxed_work_of_separation_J_per_m2": {"with_guests": {"r2SCAN": 3.59, "PBEsol": 3.62, "r2SCAN+rVV10": 3.99, "HSE06": 3.46}, "clean": {"r2SCAN": 4.84, "PBEsol": 4.69, "r2SCAN+rVV10": 5.24, "HSE06": 4.67}}, "peak_traction_GPa": {"with_guests": {"r2SCAN": 38.7, "PBEsol": 36.9, "r2SCAN+rVV10": 39.5}, "clean": {"r2SCAN": 44.5, "PBEsol": 42.1, "r2SCAN+rVV10": 45.3}}, "cut": {"bonds_broken_in_the_cell": "8 Al–N of 1.89 Å", "outermost_atoms": "4 Al + 4 N on both faces", "gap_between_its_atomic_planes_ang": 1.79}, "perfect_crystal_r2SCAN": {"space_group": "P6_3mc (186)", "conventional_cell_to_which_the_indices_refer": {"a_ang": 3.105, "c_ang": 4.975, "gamma": 120.0}, "gap_eV": 4.93, "atoms": [{"element": "Al", "neighbours_ang": "3 N at 1.887, 1 N at 1.899", "bader_charge_e": 2.41}, {"element": "N", "neighbours_ang": "3 Al at 1.887, 1 Al at 1.899", "bader_charge_e": -2.41}]}, "guest_in_the_crystal_r2SCAN": {"distance_from_the_cut's_middle_ang": 0.01, "neighbours_ang": "3 N at 1.924, 3 Al at 2.242", "bader_charge_e": 0.83, "expansion_along_the_normal_ang": 0.06, "gap_eV": 0.0, "starts_on_the_coarser_mesh": [{"start": "one of the search's", "ended": "as the one given"}, {"start": "a shake of the best", "energy_eV": 0.0}], "structure": {"cell_ang": [[6.21, -4.975, 0.0], [6.21, 4.975, 0.0], [0.0, 0.0, 10.817]], "atoms_ang": ["Al 0.016 -0.025 0.900", "N -0.010 -1.924 0.897", "Al 1.554 -2.496 1.802", "N 1.554 -4.407 1.780", "Al 1.554 -0.021 3.621", "N 1.554 -1.916 3.598", "Al 3.110 -2.492 4.500", "N 3.109 -4.391 4.491", "Al 3.106 0.001 6.315", "N 3.110 -1.895 6.294", "Al 4.651 -2.501 7.196", "N 4.651 -4.400 7.213", "Al 4.673 -0.035 9.003", "N 4.644 -1.932 8.999", "Al 6.161 -2.557 9.886", "N 6.202 -4.430 9.914", "Al 3.091 -0.025 0.900", "N 3.117 -1.924 0.897", "Al 4.690 -2.457 1.809", "N 4.721 -4.354 1.829", "Al 4.643 0.003 3.620", "N 4.666 -1.893 3.604", "Al 6.209 -2.494 4.521", "N 6.218 -4.390 4.521", "Al 6.202 -0.007 6.283", "N 6.213 -1.904 6.317", "Al 7.763 -2.486 7.224", "N 7.763 -4.386 7.226", "Al 7.763 0.071 8.895", "N 7.763 -1.881 9.044", "Al 9.366 -2.557 9.886", "N 9.325 -4.430 9.914", "Al 6.119 0.086 0.951", "N 6.243 -1.865 0.879", "Al 7.763 -2.543 1.863", "N 7.763 -4.418 1.814", "Al 7.763 -0.011 3.597", "N 7.763 -1.910 3.620", "Al 9.318 -2.494 4.521", "N 9.309 -4.390 4.521", "Al 9.325 -0.007 6.283", "N 9.314 -1.904 6.317", "Al 10.876 -2.501 7.196", "N 10.876 -4.400 7.213", "Al 10.854 -0.035 9.003", "N 10.883 -1.932 8.999", "Al 12.430 -2.505 9.911", "N 12.442 -4.418 9.923", "Al 9.408 0.086 0.951", "N 9.284 -1.865 0.879", "Al 10.837 -2.457 1.809", "N 10.806 -4.354 1.829", "Al 10.883 0.003 3.620", "N 10.861 -1.893 3.604", "Al 12.417 -2.492 4.500", "N 12.418 -4.391 4.491", "Al 12.421 0.001 6.315", "N 12.417 -1.895 6.294", "Al 13.973 -2.468 7.178", "N 13.973 -4.364 7.143", "Al 13.973 -0.027 9.006", "N 13.973 -1.926 8.997", "Al 15.516 -2.505 9.911", "N 15.504 -4.418 9.923", "Li 7.763 -1.096 -0.010"]}}, "guest_on_a_face_r2SCAN": {"face": "upper", "height_over_the_host's_outermost_atom_ang": 1.46, "neighbours_ang": "2 N at 2.091, 1 Al at 2.488", "bader_charge_e": 0.88, "moment_muB": 0.01, "slab_gap_eV": 1.04, "ionisation_energy_of_the_highest_filled_level_which_may_be_a_surface_state_eV": {"upper_face": 3.3, "lower_face": 4.03}, "moment_muB_per_cell": 1.0, "starts_on_the_coarser_mesh": [{"start": "one of the search's", "energy_eV": 0.33, "face": "upper", "height_over_the_host's_outermost_atom_ang": 1.46, "neighbours_ang": "2 N at 2.086, 1 Al at 2.478"}, {"start": "a trial of moments", "ended": "as the one given"}, {"start": "a shake of the best", "energy_eV": 0.0}], "structure": {"cell_ang": [[6.21, -4.975, 0.0], [6.21, 4.975, 0.0], [0.0, 0.0, 21.5]], "atoms_ang": ["Al 0.000 0.868 6.571", "N 0.000 -2.380 6.310", "Al 1.552 -1.789 7.029", "N 1.552 -4.872 7.107", "Al 1.552 -0.028 9.020", "N 1.552 -1.898 8.987", "Al 3.104 -2.476 9.835", "N 3.104 -4.375 9.835", "Al 3.104 0.011 11.628", "N 3.104 -1.887 11.628", "Al 4.671 -2.487 12.504", "N 4.669 -4.382 12.527", "Al 4.632 0.035 14.416", "N 4.673 -1.871 14.350", "Al 6.258 -2.536 15.098", "N 6.270 -4.360 15.203", "Al 3.104 0.868 6.571", "N 3.104 -2.380 6.310", "Al 4.657 -1.789 7.028", "N 4.657 -4.872 7.105", "Al 4.657 -0.029 9.019", "N 4.656 -1.899 8.984", "Al 6.209 -2.476 9.835", "N 6.209 -4.375 9.835", "Al 6.209 0.011 11.628", "N 6.209 -1.887 11.628", "Al 7.762 -2.477 12.480", "N 7.762 -4.373 12.479", "Al 7.762 0.020 14.377", "N 7.762 -1.861 14.251", "Al 9.265 -2.536 15.098", "N 9.253 -4.360 15.203", "Al 6.209 0.868 6.571", "N 6.209 -2.379 6.310", "Al 7.762 -1.789 7.029", "N 7.762 -4.872 7.106", "Al 7.762 -0.029 9.021", "N 7.762 -1.899 8.985", "Al 9.314 -2.476 9.835", "N 9.314 -4.375 9.835", "Al 9.314 0.011 11.628", "N 9.314 -1.887 11.628", "Al 10.852 -2.487 12.504", "N 10.855 -4.382 12.527", "Al 10.891 0.035 14.416", "N 10.850 -1.871 14.350", "Al 12.413 -2.618 14.937", "N 12.415 -4.363 15.148", "Al 9.314 0.868 6.571", "N 9.314 -2.379 6.310", "Al 10.867 -1.789 7.028", "N 10.867 -4.872 7.105", "Al 10.867 -0.029 9.019", "N 10.867 -1.899 8.984", "Al 12.419 -2.476 9.835", "N 12.419 -4.375 9.835", "Al 12.419 0.011 11.628", "N 12.419 -1.887 11.628", "Al 13.971 -2.503 12.467", "N 13.971 -4.378 12.498", "Al 13.971 0.030 14.278", "N 13.971 -1.867 14.304", "Al 15.530 -2.618 14.937", "N 15.528 -4.363 15.148", "Li 1.552 0.738 16.663"]}}, "clean_slab_r2SCAN": {"slab_gap_eV": 3.51, "ionisation_energy_of_the_highest_filled_level_which_may_be_a_surface_state_eV": 5.92, "largest_move_from_the_crystal's_sites_ang": 0.91}, "rigid_opening_with_guests_r2SCAN": {"columns": ["opening_ang", "energy_J_per_m2", "traction_GPa", "gap_eV", "largest_moment_muB"], "rows": ["0 | 0.0 | -0.15 | 0.0 | –", "0.25 | 0.527 | 34.3 | 0.0 | –", "0.45 | 1.275 | 38.7 | 0.0 | –", "0.65 | 2.023 | 35.6 | 0.0 | –", "0.9 | 2.829 | 28.6 | 0.0 | –", "1.4 | 3.915 | 15.4 | 0.0 | 0.04", "2.2 | 4.631 | 4.68 | 0.0 | 0.05", "apart | 4.963 | – | 0.36 | 0.06"]}, "rigid_opening_clean_r2SCAN": {"columns": ["opening_ang", "energy_J_per_m2", "traction_GPa", "gap_eV"], "rows": ["0 | 0.0 | 0.0 | 4.93", "0.25 | 0.578 | 38.1 | 4.64", "0.45 | 1.426 | 44.5 | 4.35", "0.65 | 2.302 | 42.3 | 4.01", "0.9 | 3.273 | 35.0 | 3.47", "1.4 | 4.626 | 19.7 | 2.49", "2.2 | 5.569 | 6.28 | 1.83", "apart | 6.005 | – | 1.73"]}, "notes_on_the_results": {"doubts": ["The clean slab's relaxation reaches its held middle, whose bonds changed by up to 1.4% and whose forces reach 0.5 eV/Å. So a thicker slab may give a lower work."]}, "run_times": ["r²SCAN relaxation of the crystal, in VASP (4 atoms): 196 s on 16 vCPUs (AMD EPYC).", "a search of cuts and their faces on the learned potential PET-MAD (16 atoms): 125 s on 16 vCPUs (AMD EPYC).", "r²SCAN relaxation of a slab, in VASP, 2 runs (16 atoms): 266 to 466 s each on 16 vCPUs (AMD EPYC).", "r²SCAN relaxation of a slab, from a shake, in VASP (16 atoms): 495 s on 16 vCPUs (AMD EPYC).", "a search of faces in a wider cell on the learned potential PET-MAD (64 atoms): 728 s on 16 vCPUs (AMD EPYC).", "r²SCAN relaxation of a slab, in VASP, 3 runs (64 to 65 atoms): 514 to 1,982 s each on 32 vCPUs (AMD EPYC, Intel Xeon).", "r²SCAN relaxation of a slab, from a shake, in VASP, 2 runs (64 to 65 atoms): 3,745 to 3,997 s each on 32 vCPUs (AMD EPYC).", "a search of a guest's sites on the learned potential PET-MAD (64 atoms): 310 s on 16 vCPUs (AMD EPYC).", "r²SCAN single point of the closed cell, in VASP, 5 runs (64 to 65 atoms): 88 to 687 s each on 32 vCPUs (AMD EPYC, Intel Xeon).", "r²SCAN single point of a slab, in VASP, 6 runs (64 to 65 atoms): 296 to 3,225 s each on 32 vCPUs (AMD EPYC).", "r²SCAN single point of a partly opened cut, in VASP, 12 runs (64 to 65 atoms): 334 to 2,073 s each on 32 vCPUs (AMD EPYC, Intel Xeon).", "PBEsol relaxation of the crystal, in VASP (4 atoms): 38 s on 16 vCPUs (AMD EPYC).", "PBEsol single point of the closed cell, in VASP, 2 runs (64 to 65 atoms): 258 to 405 s each on 32 vCPUs (AMD EPYC).", "PBEsol single point of a slab, in VASP, 4 runs (64 to 65 atoms): 474 to 1,566 s each on 32 vCPUs (AMD EPYC, Intel Xeon).", "PBEsol single point of a partly opened cut, in VASP, 2 runs (64 to 65 atoms): 261 to 343 s each on 32 vCPUs (Intel Xeon).", "r²SCAN+rVV10 single point of the closed cell, in VASP, 2 runs (64 to 65 atoms): 637 to 705 s each on 32 vCPUs (AMD EPYC).", "r²SCAN+rVV10 single point of a slab, in VASP, 4 runs (64 to 65 atoms): 865 to 2,068 s each on 32 vCPUs (AMD EPYC, Intel Xeon).", "r²SCAN+rVV10 single point of a partly opened cut, in VASP, 2 runs (64 to 65 atoms): 528 to 598 s each on 32 vCPUs (AMD EPYC, Intel Xeon).", "HSE06 single point of the closed cell, in VASP, 2 runs (64 to 65 atoms): 863 to 988 s each on 32 vCPUs (AMD EPYC, Intel Xeon).", "HSE06 single point of a slab, in VASP, 2 runs (64 to 65 atoms): 2,573 to 3,813 s each on 32 vCPUs (AMD EPYC, Intel Xeon).", "a search of a guest's sites under the faces on the learned potential PET-MAD (64 atoms): 59 s on 16 vCPUs (Intel Xeon).", "a search of a guest's sites in the crystal on the learned potential PET-MAD (64 atoms): 207 s on 16 vCPUs (AMD EPYC).", "r²SCAN relaxation of the crystal with its guest, in VASP (65 atoms): 1,202 s on 32 vCPUs (AMD EPYC).", "r²SCAN trial of moments, in VASP (65 atoms): 498 s on 32 vCPUs (AMD EPYC).", "r²SCAN relaxation of the crystal with its guest, from a shake, in VASP (65 atoms): 1,924 s on 32 vCPUs (AMD EPYC)."]}